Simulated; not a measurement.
{"formula": "Mn4Co8Ga3Al", "space_group": "R-3m", "property": "Bader charges", "method": {"name": "r²SCAN, with Bader's analysis of the density", "program": "our DFT code", "known_error": "In our tests on over 100 crystals, our DFT code's and VASP's mean charges of an element differed by 0.01 e in the median, and by about 0.3 e at most, in perchlorates, where our DFT code's match a calculation with all the electrons."}, "notes": ["Sites are numbered by element in the order of the structure's list, and are given only where an element's atoms differ by 0.05 e or more.", "A Bader charge is not an oxidation state: in a salt it's usually smaller, and in an alloy it also counts how the atoms share the space.", "Our own script averages the atoms' charges, and gives any maximum of the density on a bond between two like atoms of a non-metal or metalloid to those atoms.", "Electrons between the atoms, as in an electride, count as an atom's unless the density has a maximum there.", "The remaining notes are on the crystal's structure and ground state.", "r²SCAN can give a metal moments that are too large, or that the real one lacks, and can choose the wrong order."], "structure": {"cell": {"a": 4.036, "c": 39.598}, "sites": [["Mn", "6c", 0, 0, 0.1265], ["Mn", "6c", 0, 0, 0.3737], ["Co", "6c", 0, 0, 0.0637], ["Co", "6c", 0, 0, 0.1878], ["Co", "6c", 0, 0, 0.3121], ["Co", "6c", 0, 0, 0.4366], ["Ga", "3a", 0, 0, 0], ["Ga", "6c", 0, 0, 0.2499], ["Al", "3b", 0, 0, 0.5]], "relaxed_in": "r²SCAN", "starting_structure": "a guess, made by putting other elements into another crystal's structure, and relaxing or resizing it with learned potentials"}, "values": {"mean_charges_e": {"Mn": 0.5, "Co": -0.55, "Ga": 0.18, "Al": 1.89}, "charges_of_unlike_sites_e": {"Mn1": 0.47, "Mn2": 0.53, "Co1": -0.36, "Co2": -0.97, "Co3": -0.37, "Co4": -0.52, "Ga1": 0.22, "Ga2": 0.16}, "mean_basin_volumes_Å3": {"Mn": 10.5, "Co": 12.9, "Ga": 11.8, "Al": 5.6}}, "ground_state": {"method": "r²SCAN", "program": "our DFT code", "energy_above_hull_meV_per_atom": 0, "magnetic_order": "ferrimagnetic"}, "notes_on_the_results": {"notes": ["The remaining notes are on the crystal's structure and ground state.", "Against the structure on which the magnetic orders were first compared, the lowest one's relaxation shifts atoms by up to 0.05 Å."]}, "run_times": {"this_property": ["Our DFT code, r²SCAN single point with Bader charges (16 atoms, 1,352 k-points, spin-polarised): 3.2 min on 16 vCPUs (Intel Xeon)."]}}